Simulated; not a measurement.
{"series": "Paramagnetic As on a cation's site, where that cation's formal charge and the defect's charge add to 0, with S = 1/2", "what_changes": "the host or the site, and with them perhaps the atom that holds the spin", "about": "These values are gathered from the members' own records, and the series may have further members that aren't given here. A pair of members is compared in the methods that have both. The methods disagree on it if two put it in opposite orders, each by more than any stated margin, and it's otherwise too close to tell if one is within that margin. Signs are counted likewise. A percentage is null where the mean size is within the margin. Agreement between methods doesn't show that they're right.", "quantities": [{"quantity": "the isotropic hyperfine coupling of ⁷⁵As, in MHz", "methods_and_checks": ["These are calculated by DFT in VASP, in HSE06, a dielectric-dependent PBE0, r²SCAN and PBEsol, all at HSE06's static structure, with no spin–orbit coupling. Even in the hybrids, a small isotropic part can be off by tens of per cent or more for that reason, as each record's tests on radicals show. Each cell has one k-point. For the same spin density a coupling goes as 1/S. Against measured couplings, HSE06's median error in size was 7% for nuclei other than transition-metal guests' own, which passed our check, and 39% for those, which missed it: d³ and d⁵ ions were too small, and the d⁷ and d⁸ ions of Co, Ni and Cu too large."], "members": [{"member": "As_Al(-3) in wurtzite AlN", "note": "never the lowest charge", "HSE06": 101.0, "DD-PBE0": 87.9, "PBEsol": 140.0}, {"member": "As_Al(-3) in α-Al₂O₃", "note": "never the lowest charge", "HSE06": -122.0, "DD-PBE0": -136.0, "PBEsol": -69.5}]}, {"quantity": "the net spin in the space that is nearer to the guest than to any other atom, in electrons", "methods_and_checks": ["These are calculated by DFT in VASP, in HSE06, a dielectric-dependent PBE0, r²SCAN and PBEsol, all at HSE06's static structure, with no spin–orbit coupling. Even in the hybrids, a small isotropic part can be off by tens of per cent or more for that reason, as each record's tests on radicals show. Each cell has one k-point. For the same spin density a coupling goes as 1/S. Against measured couplings, HSE06's median error in size was 7% for nuclei other than transition-metal guests' own, which passed our check, and 39% for those, which missed it: d³ and d⁵ ions were too small, and the d⁷ and d⁸ ions of Co, Ni and Cu too large."], "members": [{"member": "As_Al(-3) in wurtzite AlN", "note": "never the lowest charge", "HSE06": 0.46, "DD-PBE0": 0.457, "r²SCAN": 0.444, "PBEsol": 0.411}, {"member": "As_Al(-3) in α-Al₂O₃", "note": "never the lowest charge", "HSE06": 0.529, "DD-PBE0": 0.536, "r²SCAN": 0.523, "PBEsol": 0.488}], "agreement": {"margin": 0.02, "all methods": {"on_each_member's_sign": {"agree": 2, "disagree": 0}, "on_each_pair's_order": {"agree": 1, "disagree": 0}}, "DD-PBE0 against HSE06": {"on_each_member's_sign": {"agree": 2, "disagree": 0}, "on_each_pair's_order": {"agree": 1, "disagree": 0}, "mean_difference": 0.002, "mean_absolute_difference_as_percent_of_the_mean_size": 1.0, "mean_absolute_difference_in_changes_between_members_as_percent_of_their_mean_size": 14.5}, "r²SCAN against HSE06": {"on_each_member's_sign": {"agree": 2, "disagree": 0}, "on_each_pair's_order": {"agree": 1, "disagree": 0}, "mean_difference": -0.011, "mean_absolute_difference_as_percent_of_the_mean_size": 2.2, "mean_absolute_difference_in_changes_between_members_as_percent_of_their_mean_size": 14.5}, "PBEsol against HSE06": {"on_each_member's_sign": {"agree": 2, "disagree": 0}, "on_each_pair's_order": {"agree": 1, "disagree": 0}, "mean_difference": -0.045, "mean_absolute_difference_as_percent_of_the_mean_size": 9.1, "mean_absolute_difference_in_changes_between_members_as_percent_of_their_mean_size": 11.6}}}]}